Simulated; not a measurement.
{"material": "I4/mmm Ba₄Sb₂O(001) on P-4m2 AlInAs₂(001) [zincblende (100)]", "family": "junctions of semiconductors and insulators", "design": {"substrate": "AlInAs2", "film": "Ba4Sb2O", "fit": 1}, "method": "One abrupt interface between two stoichiometric slabs in vacuum, at 0 K, with the film strained to the substrate. Indices are on the axes of each space group's standard setting. Each crystal was relaxed beforehand in r²SCAN+rVV10 in VASP. The learned potential PET-MAD ranked its faces and endings, and with D3 chose the arrangement, and but for magnetic metals and some other magnets set the film's thinning and inner displacements and each slab's far face, which DFT holds as they are. r²SCAN+rVV10 in our DFT code (PAW, 480 eV, dipole correction) relaxed up to 6 Å on each side of the interface, and the same atoms of each slab alone, for up to three pairs of endings. The values are those of the pair with the highest work of separation less the cost of its two cuts, which is the potential's less what the bare slabs gain in DFT. Band edges are those of the unstrained bulk crystals in HSE06, plus any spin–orbit shift from r²SCAN in VASP, lined up by the atoms' potentials in each slab's middle, and followed to the interface along any field there.", "check_against_measurements": {"summary": "The valence offsets were compared with published measurements on 103 pairs, whatever face was measured, and the conduction offsets on 40, many of them derived from measured gaps. They were 0.91 and 0.93 eV off (root mean square). Half of the valence offsets were within 0.38 eV, but 19 missed by over 1 eV, and the worst by 3.9 eV. Sorted afterwards, those with a face that is said to be made neutral by a partly filled plane, or with a warning of a field, did no better than predicting no change, and those with a gap of over 6 eV were about 1.2 eV off. The work and the dipole are unchecked. About a fifth of the library was added after this comparison: most of its magnets, ordered alloys and semimetals, every crystal of over 24 atoms, and those with Pr, Nd or a noble gas.", "properties": {"valence offset": {"bar": "missed, with a mean error in a change of 0.92 eV, against a bar of 0.35 and 1.76 for predicting no change", "least_change_taken_as_resolved": "0.95 eV"}, "conduction offset": {"bar": "missed, with a mean error in a change of 0.70 eV, against a bar of 0.35 and 1.42 for predicting no change", "least_change_taken_as_resolved": "0.95 eV"}}}, "warnings": ["Under this face, AlInAs₂'s ordered cell has planes with unlike shares of In and Al, where a random alloy's are alike. So its bare levels and the values belong to this ordering and ending, and needn't be the alloy's.", "AlInAs₂ is a small ordered cell, which stands for a crystal whose mixed atoms are usually disordered. Its gap and band edges may differ from a random one's by a few tenths of an eV.", "Nothing tests how far the two crystals would react in time, or whether this interface could be grown. Other faces, endings or oxygen contents can give very different values."], "caution": "Some of these results are doubtful; see the notes after them.", "substrate": {"formula": "AlInAs2", "space_group": "P-4m2", "lattice_lengths_A": [4.14, 4.14, 5.898], "face": "(001)", "cells_in_the_ending": 2, "outer_planes_before_relaxing": "In, As₂ at 1.6 Å, Al₂ at 2.9 Å", "on_the_relaxed_bare_face": "each element's outermost atom lies at a depth of 0.0 Å for In, 0.3 Å for As and 1.7 Å for Al", "hse06_gap_eV": 1.4, "r2scan_rvv10_gap_without_spin_orbit_coupling_eV": 1.22, "spin_orbit_coupling_included": true, "bare_ionisation_energy_eV": 4.9, "bare_electron_affinity_eV": 3.5}, "film": {"formula": "Ba4Sb2O", "space_group": "I4/mmm", "lattice_lengths_A": [5.251, 5.251, 18.231], "face": "(001)", "cells_in_the_ending": 1, "outer_planes_before_relaxing": "Ba, Sb at 0.6 Å", "on_the_relaxed_bare_face": "each element's outermost atom lies at a depth of 0.0 Å for Ba, 0.5 Å for Sb and 2.6 Å for O", "note": "The lattice lengths are the unstrained crystal's, and the bare levels the strained film's.", "hse06_gap_eV": 0.96, "r2scan_rvv10_gap_without_spin_orbit_coupling_eV": 0.91, "spin_orbit_coupling_included": true, "bare_ionisation_energy_eV": 3.43, "bare_electron_affinity_eV": 2.47}, "fit": "5 cells of Ba₄Sb₂O(001) on 8 of AlInAs₂(001), with [120] along [110], in 137.1 Å² and 233 atoms; the film is strained by −0.3% and −0.3% in the plane and +0.3% along its normal", "values": {"valence_offset_eV": 0.41, "conduction_offset_eV": -0.03, "work_of_separation_J_per_m2": 0.85, "shortest_distance_across_A": 2.82, "interface_dipole_eV": -1.06, "alignment": "between types I and II, as the two conduction edges are nearly level"}, "standard_errors": {}, "definitions": {"valence_offset_eV": "The film's valence edge less the substrate's.", "conduction_offset_eV": "The film's conduction edge less the substrate's.", "work_of_separation_J_per_m2": "The energy to part the interface into two relaxed slabs, with the film still strained.", "shortest_distance_across_A": "The shortest distance between an atom of the substrate and one of the film.", "interface_dipole_eV": "How far joining raises the film's levels against the substrate's, from where a common vacuum level puts them."}, "search": ["the learned potential PET-MAD, with D3's dispersion, relaxed 32 placings, and has a work of separation of 0.81 J/m² for this one", "AlInAs₂(001) is made neutral by a partly filled outer plane, and ends, before relaxing and in 2 cells of its face, in In, As₂ at 1.6 Å, Al₂ at 2.9 Å", "Ba₄Sb₂O ends, before relaxing and in one cell of its face, in Ba, Sb at 0.6 Å", "AlInAs₂'s indices are on its ordered cell's axes, and its (001) is the (100) face of its parent zincblende"], "other_endings": [], "bonding": "shortest distance across 2.82 Å (Sb–In, the film's atom first); contacts within 1.17 times their covalent radii and 0.7 Å of both atoms' shortest: Sb–In 2.9 per nm² at 2.82–2.90 Å, Ba–As 7.3 per nm² at 3.14–3.48 Å, Ba–In 2.2 per nm² at 3.47–3.51 Å, Ba–Al 0.7 per nm² at 3.73 Å", "structure": {"cell_A": [[8.28, 8.28, 0.0], [-8.28, 8.28, 0.0], [0.0, 0.0, 61.44]], "symbols": "In As As Al Al As As In In As As Al Al As As In In As As Al Al As As In In As As Al Al As As In In As As Al Al As As In In As As Al Al As As In In As As Al Al As As In In As As Al Al As As In In As As Al Al As As In In As As Al Al As As In In As As Al Al As As In In As As Al Al As As In In As As Al Al As As In In As As Al Al As As In In As As Al Al As As In In As As Al Al As As In Ba Sb Ba Ba O Sb Ba Ba Sb Ba Ba O Sb Ba Ba Sb Ba Ba O Sb Ba Ba Sb Ba Ba O Sb Ba Ba Sb Ba Ba O Sb Ba Ba Sb Ba Ba O Sb Ba Ba Sb Ba Ba O Sb Ba Ba Sb Ba Ba O Sb Ba Ba Sb Ba Ba O Sb Ba Ba Sb Ba Ba O Sb Ba Ba Sb Ba Ba O Sb Ba Ba Sb Ba Ba O Sb Ba Ba Sb Ba Ba O Sb Ba Ba Sb Ba Ba O Sb Ba Ba Sb Ba Ba O Sb Ba", "substrate_atoms": 128, "positions_from_the_learned_potential_A": [[-0.0, 0.01, 6.56], [0.0, 5.82, 6.76], [-0.0, 2.47, 6.75], [-6.21, 10.35, 8.18], [2.07, 6.21, 8.18], [2.09, 4.14, 9.56], [-2.09, 4.14, 9.56], [0.0, 0.0, 11.15], [0.0, 4.14, 11.15], [0.0, 6.21, 12.75], [0.0, 2.07, 12.75], [2.07, 2.07, 14.1], [2.07, 6.21, 14.1], [2.07, 4.14, 15.45], [-2.07, 4.14, 15.45], [0.0, 0.0, 17.05], [0.0, 4.14, 17.05], [0.0, 6.21, 18.65], [0.0, 2.07, 18.65], [2.07, 2.07, 20.0], [2.07, 6.21, 20.0], [2.07, 4.14, 21.35], [-2.07, 4.14, 21.35], [0.0, 0.0, 22.95], [0.0, 4.14, 22.95], [-0.03, 6.17, 24.51], [-0.01, 2.05, 24.61], [2.12, 2.15, 25.91], [1.99, 6.22, 25.87], [2.32, 4.23, 27.35], [-2.16, 3.99, 27.55], [0.24, 3.03, 28.43], [-4.14, 4.15, 6.56], [-4.14, 9.96, 6.76], [-4.14, 6.61, 6.75], [-2.07, 6.21, 8.18], [-2.07, 10.35, 8.18], [-2.05, 8.28, 9.56], [-6.23, 8.28, 9.56], [-4.14, 4.14, 11.15], [-4.14, 8.28, 11.15], [-4.14, 10.35, 12.75], [-4.14, 6.21, 12.75], [-2.07, 6.21, 14.1], [-2.07, 10.35, 14.1], [-2.07, 8.28, 15.45], [-6.21, 8.28, 15.45], [-4.14, 4.14, 17.05], [-4.14, 8.28, 17.05], [-4.14, 10.35, 18.65], [-4.14, 6.21, 18.65], [-2.07, 6.21, 20.0], [-2.07, 10.35, 20.0], [-2.07, 8.28, 21.35], [-6.21, 8.28, 21.35], [-4.14, 4.14, 22.95], [-4.14, 8.28, 22.95], [-4.14, 10.34, 24.51], [-4.15, 6.19, 24.58], [-2.06, 6.01, 25.89], [-2.01, 10.35, 25.75], [-1.63, 8.23, 26.93], [-6.23, 8.44, 27.46], [-3.7, 8.71, 28.27], [4.14, 4.15, 6.56], [4.14, 9.96, 6.76], [4.14, 6.61, 6.75], [-2.07, 14.49, 8.18], [6.21, 10.35, 8.18], [6.23, 8.28, 9.56], [2.05, 8.28, 9.56], [4.14, 4.14, 11.15], [4.14, 8.28, 11.15], [4.14, 10.35, 12.75], [4.14, 6.21, 12.75], [6.21, 6.21, 14.1], [6.21, 10.35, 14.1], [6.21, 8.28, 15.45], [2.07, 8.28, 15.45], [4.14, 4.14, 17.05], [4.14, 8.28, 17.05], [4.14, 10.35, 18.65], [4.14, 6.21, 18.65], [6.21, 6.21, 20.0], [6.21, 10.35, 20.0], [6.21, 8.28, 21.35], [2.07, 8.28, 21.35], [4.14, 4.14, 22.95], [4.14, 8.28, 22.95], [4.15, 10.35, 24.61], [4.08, 6.23, 24.54], [6.14, 6.17, 25.87], [6.19, 10.29, 26.03], [6.34, 8.11, 27.44], [1.65, 8.36, 27.2], [3.88, 7.74, 28.27], [-0.0, 8.29, 6.56], [0.0, 14.1, 6.76], [-0.0, 10.75, 6.75], [2.07, 10.35, 8.18], [2.07, 14.49, 8.18], [2.09, 12.42, 9.56], [-2.09, 12.42, 9.56], [0.0, 8.28, 11.15], [0.0, 12.42, 11.15], [0.0, 14.49, 12.75], [-0.0, 10.35, 12.75], [2.07, 10.35, 14.1], [-6.21, 6.21, 14.1], [2.07, 12.42, 15.45], [-2.07, 12.42, 15.45], [0.0, 8.28, 17.05], [0.0, 12.42, 17.05], [0.0, 14.49, 18.65], [-0.0, 10.35, 18.65], [2.07, 10.35, 20.0], [-6.21, 6.21, 20.0], [2.07, 12.42, 21.35], [-2.07, 12.42, 21.35], [0.0, 8.28, 22.95], [0.0, 12.42, 22.95], [-0.0, 14.5, 24.59], [0.07, 10.39, 24.5], [2.07, 10.48, 25.93], [-6.2, 6.32, 25.98], [2.14, 12.56, 27.45], [-2.51, 12.32, 27.16], [-0.33, 13.02, 28.27], [1.02, 10.39, 54.88], [-0.63, 13.7, 54.31], [5.16, 6.25, 51.89], [0.19, 16.19, 51.89], [5.99, 8.74, 52.25], [-0.64, 13.7, 49.25], [5.99, 8.73, 48.65], [-0.64, 13.7, 45.74], [1.02, 10.39, 45.14], [0.19, 16.18, 42.62], [5.16, 6.25, 42.62], [-0.64, 13.7, 42.62], [5.99, 8.73, 40.11], [-0.64, 13.7, 39.51], [1.02, 10.39, 36.6], [-0.64, 13.7, 35.99], [5.19, 6.22, 33.56], [0.25, 16.17, 33.56], [6.05, 8.73, 33.42], [-0.61, 13.63, 31.03], [6.19, 8.97, 30.62], [5.99, 8.73, 54.88], [4.33, 12.05, 54.31], [1.85, 12.87, 51.89], [-3.12, 6.25, 51.89], [-5.6, 7.08, 52.25], [4.33, 12.04, 49.25], [-5.6, 7.07, 48.65], [4.33, 12.04, 45.74], [5.99, 8.73, 45.14], [-3.12, 6.25, 42.62], [1.85, 12.87, 42.62], [4.33, 12.04, 42.62], [-5.6, 7.07, 40.11], [4.33, 12.04, 39.51], [5.99, 8.73, 36.6], [4.33, 12.04, 35.99], [1.86, 12.81, 33.6], [-3.14, 6.22, 33.45], [-5.59, 7.05, 33.87], [4.25, 11.92, 31.19], [-5.71, 6.45, 30.01], [-0.63, 5.42, 54.88], [-2.29, 8.73, 54.31], [-4.78, 9.56, 51.89], [-1.46, 11.22, 51.89], [-3.94, 12.05, 52.25], [-2.29, 8.73, 49.25], [-3.95, 12.04, 48.65], [-2.29, 8.73, 45.74], [-0.64, 5.42, 45.14], [-1.46, 11.21, 42.62], [-4.78, 9.56, 42.62], [-2.29, 8.73, 42.62], [-3.95, 12.04, 40.11], [-2.29, 8.73, 39.51], [-0.64, 5.42, 36.6], [-2.29, 8.73, 35.99], [-4.81, 9.56, 33.53], [-1.49, 11.17, 33.49], [-3.97, 12.05, 33.82], [-2.53, 8.81, 30.9], [-4.04, 12.17, 30.01], [-3.94, 12.05, 54.88], [2.68, 7.08, 54.31], [0.19, 7.9, 51.89], [3.51, 9.56, 51.89], [1.02, 10.39, 52.25], [2.68, 7.07, 49.25], [1.02, 10.39, 48.65], [2.68, 7.07, 45.74], [-3.95, 12.04, 45.14], [3.5, 9.56, 42.62], [0.19, 7.9, 42.62], [2.68, 7.07, 42.62], [1.02, 10.39, 40.11], [2.68, 7.07, 39.51], [-3.95, 12.04, 36.6], [2.68, 7.07, 35.99], [0.16, 7.9, 33.5], [3.51, 9.56, 33.59], [0.97, 10.33, 33.89], [2.88, 7.14, 30.94], [1.48, 10.35, 29.89], [-5.6, 7.08, 54.88], [1.02, 2.11, 54.31], [-1.47, 2.94, 51.89], [1.85, 4.6, 51.89], [-0.63, 5.42, 52.25], [1.02, 2.11, 49.25], [-0.64, 5.42, 48.65], [1.02, 2.11, 45.74], [-5.6, 7.07, 45.14], [1.85, 4.59, 42.62], [-1.46, 2.93, 42.62], [1.02, 2.11, 42.62], [-0.64, 5.42, 40.11], [1.02, 2.11, 39.51], [-5.6, 7.07, 36.6], [1.02, 2.11, 35.99], [-1.48, 3.05, 33.53], [1.84, 4.63, 33.49], [-0.6, 5.48, 33.95], [1.07, 2.15, 31.0], [-0.31, 6.44, 29.16]], "relaxed_positions_A": [[-0.0, 0.01, 6.56], [0.0, 5.82, 6.76], [-0.0, 2.47, 6.75], [-6.21, 10.35, 8.18], [2.07, 6.21, 8.18], [2.09, 4.14, 9.56], [-2.09, 4.14, 9.56], [0.0, 0.0, 11.15], [0.0, 4.14, 11.15], [0.0, 6.21, 12.75], [0.0, 2.07, 12.75], [2.07, 2.07, 14.1], [2.07, 6.21, 14.1], [2.07, 4.14, 15.45], [-2.07, 4.14, 15.45], [0.0, 0.0, 17.05], [0.0, 4.14, 17.05], [0.0, 6.21, 18.65], [0.0, 2.07, 18.65], [2.07, 2.07, 20.0], [2.07, 6.21, 20.0], [2.07, 4.14, 21.35], [-2.07, 4.14, 21.35], [0.0, 0.0, 22.95], [0.0, 4.14, 22.95], [-0.03, 6.18, 24.5], [-0.0, 2.05, 24.6], [2.13, 2.15, 25.91], [1.99, 6.21, 25.86], [2.26, 4.22, 27.34], [-2.19, 4.0, 27.53], [0.18, 3.04, 28.46], [-4.14, 4.15, 6.56], [-4.14, 9.96, 6.76], [-4.14, 6.61, 6.75], [-2.07, 6.21, 8.18], [-2.07, 10.35, 8.18], [-2.05, 8.28, 9.56], [-6.23, 8.28, 9.56], [-4.14, 4.14, 11.15], [-4.14, 8.28, 11.15], [-4.14, 10.35, 12.75], [-4.14, 6.21, 12.75], [-2.07, 6.21, 14.1], [-2.07, 10.35, 14.1], [-2.07, 8.28, 15.45], [-6.21, 8.28, 15.45], [-4.14, 4.14, 17.05], [-4.14, 8.28, 17.05], [-4.14, 10.35, 18.65], [-4.14, 6.21, 18.65], [-2.07, 6.21, 20.0], [-2.07, 10.35, 20.0], [-2.07, 8.28, 21.35], [-6.21, 8.28, 21.35], [-4.14, 4.14, 22.95], [-4.14, 8.28, 22.95], [-4.13, 10.35, 24.51], [-4.16, 6.19, 24.56], [-2.07, 6.0, 25.87], [-2.01, 10.34, 25.75], [-1.66, 8.21, 26.92], [-6.24, 8.43, 27.43], [-3.71, 8.69, 28.3], [4.14, 4.15, 6.56], [4.14, 9.96, 6.76], [4.14, 6.61, 6.75], [-2.07, 14.49, 8.18], [6.21, 10.35, 8.18], [6.23, 8.28, 9.56], [2.05, 8.28, 9.56], [4.14, 4.14, 11.15], [4.14, 8.28, 11.15], [4.14, 10.35, 12.75], [4.14, 6.21, 12.75], [6.21, 6.21, 14.1], [6.21, 10.35, 14.1], [6.21, 8.28, 15.45], [2.07, 8.28, 15.45], [4.14, 4.14, 17.05], [4.14, 8.28, 17.05], [4.14, 10.35, 18.65], [4.14, 6.21, 18.65], [6.21, 6.21, 20.0], [6.21, 10.35, 20.0], [6.21, 8.28, 21.35], [2.07, 8.28, 21.35], [4.14, 4.14, 22.95], [4.14, 8.28, 22.95], [4.16, 10.35, 24.59], [4.08, 6.22, 24.53], [6.14, 6.17, 25.86], [6.19, 10.29, 26.02], [6.36, 8.12, 27.42], [1.7, 8.36, 27.19], [3.91, 7.72, 28.29], [-0.0, 8.29, 6.56], [0.0, 14.1, 6.76], [-0.0, 10.75, 6.75], [2.07, 10.35, 8.18], [2.07, 14.49, 8.18], [2.09, 12.42, 9.56], [-2.09, 12.42, 9.56], [0.0, 8.28, 11.15], [0.0, 12.42, 11.15], [0.0, 14.49, 12.75], [0.0, 10.35, 12.75], [2.07, 10.35, 14.1], [-6.21, 6.21, 14.1], [2.07, 12.42, 15.45], [-2.07, 12.42, 15.45], [0.0, 8.28, 17.05], [0.0, 12.42, 17.05], [0.0, 14.49, 18.65], [0.0, 10.35, 18.65], [2.07, 10.35, 20.0], [-6.21, 6.21, 20.0], [2.07, 12.42, 21.35], [-2.07, 12.42, 21.35], [0.0, 8.28, 22.95], [0.0, 12.42, 22.95], [-0.0, 14.5, 24.58], [0.07, 10.38, 24.5], [2.07, 10.48, 25.92], [-6.19, 6.32, 25.96], [2.16, 12.57, 27.44], [-2.45, 12.33, 27.16], [-0.31, 13.1, 28.29], [1.02, 10.39, 54.9], [-0.63, 13.7, 54.33], [5.16, 6.25, 51.9], [0.19, 16.19, 51.91], [5.99, 8.74, 52.26], [-0.64, 13.7, 49.26], [5.99, 8.73, 48.66], [-0.64, 13.7, 45.75], [1.02, 10.39, 45.15], [0.19, 16.18, 42.64], [5.16, 6.25, 42.64], [-0.64, 13.7, 42.64], [5.99, 8.73, 40.12], [-0.64, 13.7, 39.52], [1.02, 10.39, 36.61], [-0.64, 13.7, 36.01], [5.19, 6.22, 33.58], [0.26, 16.18, 33.57], [6.06, 8.73, 33.44], [-0.62, 13.65, 31.03], [6.2, 8.95, 30.65], [5.99, 8.74, 54.9], [4.33, 12.05, 54.33], [1.85, 12.87, 51.9], [-3.12, 6.25, 51.91], [-5.6, 7.08, 52.26], [4.33, 12.04, 49.26], [-5.6, 7.08, 48.66], [4.33, 12.04, 45.75], [5.99, 8.73, 45.15], [-3.12, 6.25, 42.64], [1.85, 12.87, 42.64], [4.33, 12.04, 42.64], [-5.6, 7.08, 40.12], [4.33, 12.04, 39.52], [5.99, 8.73, 36.61], [4.33, 12.04, 36.01], [1.86, 12.81, 33.63], [-3.13, 6.22, 33.47], [-5.58, 7.05, 33.88], [4.25, 11.92, 31.2], [-5.71, 6.44, 30.02], [-0.63, 5.42, 54.9], [-2.29, 8.74, 54.33], [-4.78, 9.56, 51.9], [-1.46, 11.22, 51.91], [-3.94, 12.05, 52.26], [-2.29, 8.73, 49.26], [-3.95, 12.04, 48.66], [-2.29, 8.73, 45.75], [-0.64, 5.42, 45.15], [-1.46, 11.22, 42.64], [-4.78, 9.56, 42.64], [-2.29, 8.73, 42.64], [-3.95, 12.04, 40.12], [-2.29, 8.73, 39.52], [-0.64, 5.42, 36.61], [-2.29, 8.73, 36.01], [-4.81, 9.56, 33.54], [-1.48, 11.18, 33.51], [-3.96, 12.05, 33.85], [-2.51, 8.81, 30.9], [-4.06, 12.18, 29.98], [-3.94, 12.05, 54.9], [2.68, 7.08, 54.33], [0.19, 7.91, 51.9], [3.51, 9.57, 51.91], [1.03, 10.39, 52.26], [2.68, 7.08, 49.26], [1.02, 10.39, 48.66], [2.68, 7.08, 45.75], [-3.95, 12.04, 45.15], [3.5, 9.56, 42.64], [0.19, 7.9, 42.64], [2.68, 7.08, 42.64], [1.02, 10.39, 40.12], [2.68, 7.08, 39.52], [-3.95, 12.04, 36.61], [2.68, 7.08, 36.01], [0.16, 7.9, 33.51], [3.51, 9.56, 33.6], [0.97, 10.33, 33.91], [2.88, 7.12, 30.94], [1.44, 10.36, 29.87], [-5.6, 7.08, 54.9], [1.02, 2.11, 54.33], [-1.47, 2.94, 51.9], [1.85, 4.6, 51.91], [-0.63, 5.43, 52.26], [1.02, 2.11, 49.26], [-0.64, 5.42, 48.66], [1.02, 2.11, 45.75], [-5.6, 7.08, 45.15], [1.85, 4.59, 42.64], [-1.46, 2.94, 42.64], [1.02, 2.11, 42.64], [-0.64, 5.42, 40.12], [1.02, 2.11, 39.52], [-5.6, 7.08, 36.61], [1.02, 2.11, 36.01], [-1.47, 3.05, 33.54], [1.84, 4.63, 33.52], [-0.6, 5.48, 33.98], [1.07, 2.16, 31.0], [-0.31, 6.44, 29.13]], "largest_force_eV_per_A": 0.03}, "notes_on_the_results": {"known_limit": "Our DFT code often warns that a k-mesh, which is shifted off Γ, lacks the crystal's symmetry. For 107 bulk crystals with that warning, the HSE06 gaps were within 0.1 eV of VASP's. Its effect on the slabs is untested. ", "warnings": ["AlInAs₂'s bare levels, and so the dipole, are those of its partly filled plane, and may be far from a real surface's. So may the line-up, where the crystals hardly bond.", "The joined cell has rearranged, moving an atom of Ba in Ba₄Sb₂O by 1.6 Å, and another search could end elsewhere.", "The crystals have begun to react or mix, and the values include that. These atoms have lost at least half of their shortest bonds to their own crystal, and are bonded to the other: 2 Ba of Ba₄Sb₂O (from O to As).", "Alone, the slab of AlInAs₂ has rearranged, moving an atom of In by 1.2 Å. Its bare levels are that slab's, and the work is measured against it."]}, "run_times": ["structure search with the learned potential PET-MAD and D3 (233 atoms): 460 s on 16 vCPUs (AMD EPYC).", "r²SCAN+rVV10 potentials and edges of a bulk crystal in our DFT code, 2 runs (4 to 7 atoms): 4 to 7 s each on 16 vCPUs (AMD EPYC).", "HSE06 band edges of a bulk crystal in our DFT code, 2 runs (4 to 7 atoms): 7 s each on 16 vCPUs (AMD EPYC).", "r²SCAN+rVV10 relaxation of a slab in our DFT code, 3 runs (105 to 233 atoms): 248 to 1,022 s each on 16 vCPUs (Intel Xeon).", "r²SCAN+rVV10 single point of a slab in our DFT code, 3 runs (105 to 233 atoms): 95 to 770 s each on 16 vCPUs (AMD EPYC, Intel Xeon)."]}